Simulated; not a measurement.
{"formula": "Fr2TaPo3O12", "space_group": "R-3m", "property": "orbital make-up of the electronic states", "method": {"name": "r²SCAN, with Löwdin's projections of the states", "program": "our DFT code", "known_error": "In our tests on 61 crystals, our DFT code and VASP agreed within 0.05 eV on a centre and 1 point on a share nine times in ten, but another choice of orbitals often changes a share by 10 to 60% of itself, and typically moves a centre by 0.1 eV, or by 0.3 for an early metal's d and 0.7 for a metal's p."}, "notes": ["Our DFT code projects the states on free atoms' orbitals, made orthogonal by Löwdin's method, and our own script averages over energy, so counts and shares are approximate.", "A shell's centre is the mean energy of the middle 80% of its filled states, over all its element's atoms, and its marks are the means around their 10% and 90% points. Its count includes its share of the bonds, so a formally empty shell has one too.", "What a shell has below the lowest energy that is counted, as in the 2s bands of N, O and F, is left out, so its count can be short.", "Energies are from the Fermi level, and states are counted down to −12 eV. A shell may have gaps between its marks, so its centre is a mean and needn't be a level. Weight in a distant band can pull a mark far out, and the centre too.", "Densities of states are of both spins, and are converged to about 5%, except beside narrow peaks and in dips. Those at the Fermi level are averaged over about 0.1 eV, so beside a steep edge they take in its tail.", "The empty d shell of Fr isn't projected on, though those of Ca, Sr and Ba are. So the other atoms' figures take in part of that weight, and can read up to about a fifth higher than they would beside one of those three.", "The rest of the states lies in shells that aren't named, such as most elements' outer s, or in no orbital, as between the atoms. Most metals' empty p shells aren't projected on, so their neighbours' counts and shares take in part of that weight.", "These states are calculated without spin–orbit coupling, which would split Po 6p and Ta 5d.", "The remaining notes are on the crystal's structure and ground state.", "Nearly all the compounds of Fr and Po from which the hull is built are copies of like elements' compounds, so a missing competing phase is likelier than usual."], "structure": {"cell": {"a": 7.667, "c": 18.453}, "sites": [["Fr", "6c", 0, 0, 0.3706], ["Ta", "3a", 0, 0, 0], ["Po", "9d", 0.5, 0, 0.5], ["O", "18h", 0.1235, 0.8765, 0.9401], ["O", "18h", 0.1306, 0.8694, 0.1937]], "relaxed_in": "r²SCAN", "starting_structure": "a guess, made by putting other elements into another crystal's structure, with its cell estimated from like compounds, by learned potentials and a fit to DFT's volumes"}, "values": {"filled_shells": {"Ta 5d": {"electrons_per_atom": 2.3, "centre_eV": -4.33, "lower_mark_eV": -6.5, "upper_mark_eV": -2.6}, "Po 6p": {"electrons_per_atom": 1.3, "centre_eV": -5.79, "lower_mark_eV": -7.0, "upper_mark_eV": -3.5}, "O 2p": {"electrons_per_atom": 4.9, "centre_eV": -2.96, "lower_mark_eV": -6.0, "upper_mark_eV": -1.6}}, "states_at_the_fermi_level_per_eV_per_atom": 0.18, "mean_states_per_eV_per_atom_in_ranges_from_the_fermi_level": {"−1.5 to 0 eV": 0.16, "−0.3 to 0 eV": 0.12, "0 to 0.3 eV": 0.18, "0 to 1.5 eV": 0.16}, "shares_at_the_fermi_level_percent": {"O 2p": 67, "Ta 5d": 4, "Po 6p": 2, "the rest": 27}, "states_at_the_fermi_level_per_eV_per_atom_of_its_element": {"Ta 5d": 0.12, "Po 6p": 0.021, "O 2p": 0.18}}, "ground_state": {"method": "r²SCAN", "program": "our DFT code", "energy_above_hull_meV_per_atom": 37, "magnetic_order": "none"}, "notes_on_the_results": {"notes": ["Within 1.5 eV of the Fermi level the density of states, per eV and atom and averaged over about 0.1 eV, is highest (0.83) at the lower end of that range. Unaveraged, it is under 0.002, as in a gap or a very light band, from about −1.18 to −0.88 eV."]}, "run_times": {"this_property": ["Our DFT code, r²SCAN single point with density of states (18 atoms, 6×6×6 k-mesh, 11×11×11 k-mesh for the density of states): 50 s on 16 vCPUs (Intel Xeon)."]}}